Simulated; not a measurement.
{"formula": "K3(B12H12)Cl", "space_group": "R-3m", "property": "orbital make-up of the electronic states", "method": {"name": "r²SCAN, with Löwdin's projections of the states", "program": "our DFT code", "known_error": "In our tests on 61 crystals, our DFT code and VASP agreed within 0.05 eV on a centre and 1 point on a share nine times in ten, but another choice of orbitals often changes a share by 10 to 60% of itself, and typically moves a centre by 0.1 eV, or by 0.3 for an early metal's d and 0.7 for a metal's p."}, "notes": ["Our DFT code projects the states on free atoms' orbitals, made orthogonal by Löwdin's method, and our own script averages over energy, so counts and shares are approximate.", "A shell's centre is the mean energy of the middle 80% of its filled states, over all its element's atoms, and its marks are the means around their 10% and 90% points. Its count includes its share of the bonds, so a formally empty shell has one too.", "Energies are from the valence-band top, and states are counted down to −12 eV, or −17 for K 3p, B 2p and Cl 3p. A shell may have gaps between its marks, so its centre is a mean and needn't be a level. Weight in a distant band can pull a mark far out, and the centre too.", "The shares of the highest filled and the lowest empty state are means over any states that are degenerate with them. Those within 0.3 eV can differ, since a flatter band nearby can outweigh that state.", "The remaining notes are on the crystal's structure and ground state.", "The gap in r²SCAN is typically 20 to 30% too narrow, by our tests."], "caution": "Some of these results are doubtful; see the notes after them.", "values": {"filled_shells": {"K 3p": {"electrons_per_atom": 6.0, "centre_eV": -11.9, "lower_mark_eV": -12.0, "upper_mark_eV": -11.8}, "B 2p": {"electrons_per_atom": 2.5, "centre_eV": null, "lower_mark_eV": null, "upper_mark_eV": -0.5}, "H 1s": {"electrons_per_atom": 1.0, "centre_eV": -2.92, "lower_mark_eV": -6.1, "upper_mark_eV": -0.6}, "Cl 3p": {"electrons_per_atom": 5.8, "centre_eV": -0.21, "lower_mark_eV": -0.8, "upper_mark_eV": -0.1}}, "shares_within_0.3_eV_of_the_valence_band_top_percent": {"Cl 3p": 78, "B 2p": 15, "H 1s": 5, "the rest": 3}, "shares_within_0.3_eV_of_the_conduction_band_bottom_percent": {"H 1s": 12, "B 2p": 11, "the rest": 77}, "shares_of_the_highest_filled_state_percent": {"Cl 3p": 74, "B 2p": 17, "H 1s": 7, "the rest": 1}, "shares_of_the_lowest_empty_state_percent": {"H 1s": 11, "B 2p": 11, "the rest": 78}}, "structure": {"cell": {"a": 9.868, "c": 11.029}, "sites": [["K", "9d", 0.5, 0, 0.5], ["B", "18h", 0.0597, 0.9403, 0.3786], ["B", "18h", 0.097, 0.903, 0.5291], ["H", "18h", 0.1014, 0.8986, 0.2922], ["H", "18h", 0.1655, 0.8345, 0.552], ["Cl", "3a", 0, 0, 0]], "relaxed_in": "r²SCAN", "starting_structure": "a guess, made by putting other elements into a known structure and scaling its cell"}, "ground_state": {"method": "r²SCAN", "program": "our DFT code", "energy_above_hull_meV_per_atom": 7, "magnetic_order": "none"}, "notes_on_the_results": {"notes": ["Part of B 2p lies far down, among the s bands, which pull its lower mark down to −8.2 eV, and can pull its centre too, which comes out at −2.69 eV, so neither is given as a value.", "The highest energy at which K 3p holds most of the states is −11.62 eV, and the next band begins 2.00 eV above that.", "The rest of the states lies in shells that aren't named, such as most elements' outer s, or in no orbital, as between the atoms. At the conduction-band bottom it is so large that the named shells are a poor description. Most metals' empty p shells aren't projected on, so their neighbours' counts and shares take in part of that weight."]}, "run_times": {"this_property": ["Our DFT code, r²SCAN single point with density of states (28 atoms, 4×4×4 k-mesh, 8×8×8 k-mesh for the density of states): 8 s on 16 vCPUs (AMD EPYC)."]}}